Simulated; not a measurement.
{"material": "Pnma LaBO₃(101) on I23 Bi₁₂SiO₂₀(100)", "family": "junctions of semiconductors and insulators", "design": {"substrate": "Bi12SiO20", "film": "LaBO3", "fit": 1}, "method": "One abrupt interface between two stoichiometric slabs in vacuum, at 0 K, with the film strained to the substrate. Indices are on the axes of each space group's standard setting. Each crystal was relaxed beforehand in r²SCAN+rVV10 in VASP. The learned potential PET-MAD ranked its faces and endings, and with D3 chose the arrangement, and but for magnetic metals and some other magnets set the film's thinning and inner displacements and each slab's far face, which DFT holds as they are. r²SCAN+rVV10 in our DFT code (PAW, 480 eV, dipole correction) relaxed up to 6 Å on each side of the interface, and the same atoms of each slab alone, for up to three pairs of endings. The values are those of the pair with the highest work of separation less the cost of its two cuts, which is the potential's less what the bare slabs gain in DFT. Band edges are those of the unstrained bulk crystals in HSE06, plus any spin–orbit shift, lined up by the atoms' potentials in each slab's middle, and followed to the interface along any field there. The spin–orbit shifts of Bi₁₂SiO₂₀ are HSE06's own, on that build. They're how far the whole zone's edges move, against the mean potential, when the coupling is turned on. The spin–orbit shifts of LaBO₃ are from r²SCAN in VASP.", "check_against_measurements": {"summary": "The valence offsets were compared with published measurements on 103 pairs, whatever face was measured, and the conduction offsets on 40, many of them derived from measured gaps. They were 0.91 and 0.93 eV off (root mean square). Half of the valence offsets were within 0.38 eV, but 19 missed by over 1 eV, and the worst by 3.9 eV. Sorted afterwards, those with a face that is said to be made neutral by a partly filled plane, or with a warning of a field, did no better than predicting no change, and those with a gap of over 6 eV were about 1.2 eV off. The work and the dipole are unchecked. About a fifth of the library was added after this comparison: most of its magnets, ordered alloys and semimetals, every crystal of over 24 atoms, and those with Pr, Nd or a noble gas.", "properties": {"valence offset": {"bar": "missed, with a mean error in a change of 0.92 eV, against a bar of 0.35 and 1.76 for predicting no change", "least_change_taken_as_resolved": "0.95 eV"}, "conduction offset": {"bar": "missed, with a mean error in a change of 0.70 eV, against a bar of 0.35 and 1.42 for predicting no change", "least_change_taken_as_resolved": "0.95 eV"}}}, "warnings": ["Only those faces of Bi₁₂SiO₂₀ that have small cells were tried, so it may have one of lower energy.", "Nothing tests how far the two crystals would react in time, or whether this interface could be grown. Other faces, endings or oxygen contents can give very different values."], "caution": "Some of these results are doubtful; see the notes after them.", "substrate": {"formula": "Bi12SiO20", "space_group": "I23", "lattice_lengths_A": [10.07, 10.07, 10.07], "face": "(100)", "cells_in_the_ending": 1, "outer_planes_before_relaxing": "O₂, Bi₄SiO₄ at 1.0 Å, O₂ at 1.9 Å, O₂ at 2.3 Å", "on_the_relaxed_bare_face": "each element's outermost atom lies at a depth of 0.0 Å for O, 0.7 Å for Bi and 0.8 Å for Si", "hse06_gap_eV": 3.2, "r2scan_rvv10_gap_without_spin_orbit_coupling_eV": 2.82, "spin_orbit_coupling_included": true, "bare_ionisation_energy_eV": 6.61, "bare_electron_affinity_eV": 3.41}, "film": {"formula": "LaBO3", "space_group": "Pnma", "lattice_lengths_A": [5.806, 5.108, 8.235], "face": "(101)", "cells_in_the_ending": 1, "outer_planes_before_relaxing": "O₂, LaB at 0.4 Å, LaO₂ at 0.9 Å, BO at 1.2 Å", "on_the_relaxed_bare_face": "each element's outermost atom lies at a depth of 0.0 Å for O, 0.3 Å for B and 0.5 Å for La", "note": "The lattice lengths are the unstrained crystal's, and the bare levels the strained film's.", "hse06_gap_eV": 6.73, "r2scan_rvv10_gap_without_spin_orbit_coupling_eV": 5.33, "spin_orbit_coupling_included": true, "bare_ionisation_energy_eV": 6.77, "bare_electron_affinity_eV": 0.04}, "fit": "2 cells of LaBO₃(101) on 1 of Bi₁₂SiO₂₀(100), with [10-1] along [001], in 101.4 Å² and 292 atoms; the film is strained by −0.1% and −1.4% in the plane and +0.9% along its normal", "values": {"valence_offset_eV": -0.72, "conduction_offset_eV": 2.81, "work_of_separation_J_per_m2": 0.94, "shortest_distance_across_A": 2.18, "interface_dipole_eV": -0.56, "alignment": "straddling (type I), with the lower conduction edge in Bi₁₂SiO₂₀ and the higher valence edge in Bi₁₂SiO₂₀"}, "standard_errors": {}, "definitions": {"valence_offset_eV": "The film's valence edge less the substrate's.", "conduction_offset_eV": "The film's conduction edge less the substrate's.", "work_of_separation_J_per_m2": "The energy to part the interface into two relaxed slabs, with the film still strained.", "shortest_distance_across_A": "The shortest distance between an atom of the substrate and one of the film.", "interface_dipole_eV": "How far joining raises the film's levels against the substrate's, from where a common vacuum level puts them."}, "search": ["the learned potential PET-MAD, with D3's dispersion, relaxed 32 placings of 2 pairs of endings, and has a work of separation of 0.95 J/m² for this one", "Bi₁₂SiO₂₀ ends, before relaxing and in one cell of its face, in O₂, Bi₄SiO₄ at 1.0 Å, O₂ at 1.9 Å, O₂ at 2.3 Å", "LaBO₃ ends, before relaxing and in one cell of its face, in O₂, LaB at 0.4 Å, LaO₂ at 0.9 Å, BO at 1.2 Å"], "other_endings": ["in the same DFT with Bi₁₂SiO₂₀ ending in O₂, Bi₄O₂ at 0.5 Å, O₄ at 1.2 Å, Bi₄O₂ at 1.8 Å, which ranks 0.11 J/m² behind: valence offset −0.92 eV, conduction offset +2.62 eV, dipole +0.22 eV and work of separation 0.82 J/m², with a bare ionisation energy of 5.63 eV for Bi₁₂SiO₂₀ and O–Bi nearest across (its joined cell's furthest atom, of O, moved 1.25 Å; less sure, for a rearranged joined cell and a rearranged bare slab)"], "bonding": "shortest distance across 2.18 Å (O–Bi, the film's atom first); contacts within 1.17 times their covalent radii and 0.7 Å of both atoms' shortest: O–Bi 3.0 per nm² at 2.18–2.45 Å, La–O 5.9 per nm² at 2.46–2.70 Å", "structure": {"cell_A": [[10.07, 0.0, 0.0], [0.0, 10.07, 0.0], [0.0, 0.0, 51.84]], "symbols": "O O Bi Bi Bi Bi O O O O O O O O Bi Bi Bi Bi O O O O Bi Bi O O Si O O Bi Bi O O O O Bi Bi Bi Bi O O O O O O O O Bi Bi Bi Bi O O O O Bi Bi O O Si O O Bi Bi O O O O Bi Bi Bi Bi O O O O O O O O Bi Bi Bi Bi O O O O Bi Bi O O Si O O Bi Bi O O O O Bi Bi Bi Bi O O O O O O O O Bi Bi Bi Bi O O O O Bi Bi O O Si O O Bi Bi O O O O La B O O La O B O O B O La O O B La O O O O La B O O La O B O O B O La O O B La O O O O La B O O La O B O O B O La O O B La O O O O La B O O La O B O O B O La O O B La O O O O La B O O La O B O O B O La O O B La O O O O La B O O La O B O O B O La O O B La O O O O La B O O La O B O O B O La O O B La O O O O La B O O La O B O O B O La O O B La O O", "substrate_atoms": 132, "positions_from_the_learned_potential_A": [[6.63, 5.03, 6.56], [3.43, 5.04, 6.57], [6.82, 9.82, 7.06], [3.25, 0.26, 7.07], [4.97, 6.69, 7.01], [5.09, 3.38, 7.01], [7.86, 7.98, 7.37], [2.21, 2.1, 7.39], [9.87, 3.73, 7.51], [0.2, 6.36, 7.49], [4.95, 1.27, 7.73], [5.12, 8.81, 7.72], [3.08, 7.05, 8.2], [6.98, 3.03, 8.21], [9.78, 8.18, 8.31], [0.28, 1.9, 8.32], [1.93, 5.15, 8.08], [8.12, 4.93, 8.07], [2.47, 9.9, 8.93], [7.6, 0.17, 8.93], [5.77, 6.12, 9.04], [4.3, 3.95, 9.04], [3.26, 8.15, 10.04], [6.81, 1.93, 10.04], [1.31, 2.55, 10.08], [8.75, 7.52, 10.08], [5.03, 5.04, 10.05], [8.76, 2.58, 10.34], [1.31, 7.5, 10.33], [6.82, 8.32, 10.34], [3.25, 1.75, 10.34], [6.08, 4.23, 11.0], [3.99, 5.86, 11.0], [2.44, 0.16, 11.57], [7.63, 9.91, 11.57], [1.83, 4.89, 11.94], [8.24, 5.18, 11.94], [9.92, 1.76, 12.01], [0.15, 8.31, 12.01], [3.05, 3.05, 12.17], [7.02, 7.02, 12.17], [4.9, 8.73, 12.66], [5.17, 1.34, 12.66], [9.94, 6.38, 12.74], [0.13, 3.69, 12.74], [8.08, 1.99, 13.23], [1.99, 8.08, 13.23], [4.89, 3.28, 13.39], [5.18, 6.79, 13.39], [6.86, 0.15, 13.46], [3.21, 9.92, 13.46], [7.51, 4.9, 13.88], [2.56, 5.17, 13.88], [0.95, 0.95, 14.27], [9.12, 9.12, 14.27], [8.31, 3.21, 15.07], [1.76, 6.86, 15.07], [6.38, 7.59, 15.09], [3.69, 2.48, 15.09], [0.0, 0.0, 15.22], [3.69, 7.59, 15.35], [6.38, 2.48, 15.35], [1.76, 3.21, 15.36], [8.31, 6.86, 15.36], [0.95, 9.12, 16.17], [9.12, 0.95, 16.17], [7.51, 5.17, 16.56], [2.56, 4.9, 16.56], [6.86, 9.92, 16.98], [3.21, 0.15, 16.98], [4.89, 6.79, 17.05], [5.18, 3.28, 17.05], [8.08, 8.08, 17.21], [1.99, 1.99, 17.21], [9.94, 3.69, 17.69], [0.13, 6.38, 17.69], [4.9, 1.34, 17.78], [5.17, 8.73, 17.78], [3.05, 7.02, 18.27], [7.02, 3.05, 18.27], [9.92, 8.31, 18.43], [0.15, 1.76, 18.43], [1.83, 5.18, 18.5], [8.24, 4.89, 18.5], [2.48, 9.94, 18.91], [7.59, 0.13, 18.91], [5.99, 5.99, 19.3], [4.08, 4.08, 19.3], [3.28, 8.24, 20.11], [6.79, 1.83, 20.11], [1.34, 2.56, 20.12], [8.73, 7.51, 20.12], [5.04, 5.04, 20.25], [8.73, 2.56, 20.39], [1.34, 7.51, 20.39], [6.79, 8.24, 20.4], [3.28, 1.83, 20.4], [6.02, 4.13, 21.22], [4.04, 5.96, 21.19], [2.47, 0.16, 21.61], [7.57, 9.98, 21.61], [1.85, 4.82, 21.96], [8.18, 5.15, 22.14], [9.82, 1.68, 22.06], [0.14, 8.29, 21.96], [3.09, 3.08, 22.2], [7.08, 7.01, 22.29], [4.92, 8.68, 22.63], [5.18, 1.4, 22.57], [9.93, 6.38, 22.78], [0.32, 3.52, 22.91], [8.08, 2.07, 23.37], [1.97, 8.06, 23.16], [4.94, 3.26, 23.45], [5.11, 6.8, 23.5], [6.78, 0.23, 23.56], [3.24, 9.86, 23.54], [7.62, 5.01, 24.18], [2.48, 4.99, 24.01], [1.06, 0.74, 24.35], [8.85, 9.47, 24.33], [8.13, 3.12, 25.36], [1.74, 6.89, 24.98], [6.29, 7.56, 25.21], [3.63, 2.32, 24.91], [10.01, 0.01, 25.34], [3.68, 7.61, 25.13], [6.21, 2.37, 25.3], [1.68, 2.98, 24.99], [8.31, 7.15, 25.06], [0.38, 8.72, 26.13], [9.52, 1.25, 26.3], [6.24, 6.0, 45.27], [6.24, 8.43, 45.28], [4.13, 9.73, 44.79], [5.74, 7.22, 44.93], [1.99, 0.84, 44.43], [1.99, 8.56, 44.42], [7.89, 9.73, 44.14], [4.57, 7.22, 44.16], [1.34, 9.74, 44.18], [8.58, 7.22, 43.58], [0.13, 9.74, 43.5], [7.56, 7.22, 42.67], [4.27, 9.73, 42.48], [0.84, 7.22, 42.73], [6.99, 6.04, 42.26], [6.98, 8.4, 42.26], [3.06, 9.73, 41.8], [4.69, 7.22, 41.73], [2.52, 0.85, 41.39], [2.52, 8.55, 41.39], [9.64, 6.03, 40.6], [9.64, 8.4, 40.6], [7.51, 9.73, 40.22], [9.1, 7.21, 40.16], [5.2, 0.84, 39.74], [5.21, 8.56, 39.74], [1.31, 9.73, 39.43], [7.96, 7.21, 39.41], [4.63, 9.73, 39.35], [1.89, 7.22, 38.75], [3.59, 9.73, 38.46], [0.85, 7.22, 37.86], [7.58, 9.73, 37.8], [4.16, 7.21, 37.78], [0.27, 6.04, 37.47], [0.26, 8.39, 37.47], [6.44, 9.73, 37.05], [8.06, 7.21, 36.97], [5.9, 0.84, 36.61], [5.89, 8.56, 36.62], [2.92, 6.04, 35.81], [2.92, 8.39, 35.81], [0.76, 9.73, 35.45], [2.38, 7.21, 35.37], [8.55, 0.84, 34.95], [8.55, 8.56, 34.95], [4.65, 9.73, 34.64], [1.23, 7.21, 34.62], [7.97, 9.73, 34.56], [5.23, 7.22, 33.96], [6.93, 9.73, 33.67], [4.19, 7.22, 33.07], [0.86, 9.73, 33.01], [7.5, 7.21, 32.99], [3.61, 6.04, 32.68], [3.61, 8.39, 32.68], [9.75, 9.73, 32.3], [1.32, 7.2, 32.21], [9.22, 0.85, 31.87], [9.2, 8.55, 31.91], [6.27, 6.03, 30.88], [6.22, 8.39, 31.07], [4.1, 9.73, 30.64], [5.71, 7.23, 30.53], [1.83, 0.82, 30.21], [1.75, 8.55, 30.31], [7.89, 9.75, 29.83], [4.54, 7.26, 29.81], [1.19, 9.72, 29.89], [8.64, 7.21, 29.36], [0.13, 9.73, 29.03], [7.95, 7.29, 28.17], [4.48, 9.9, 28.08], [0.8, 7.31, 28.31], [8.46, 6.5, 27.14], [6.91, 8.14, 28.07], [3.16, 9.83, 27.62], [4.74, 7.43, 27.32], [2.56, 0.91, 27.23], [2.65, 8.57, 27.64], [6.24, 0.97, 45.27], [6.24, 3.4, 45.28], [4.13, 4.7, 44.79], [5.74, 2.18, 44.93], [1.99, 5.87, 44.43], [1.99, 3.53, 44.42], [7.89, 4.7, 44.14], [4.57, 2.18, 44.16], [1.34, 4.7, 44.18], [8.58, 2.18, 43.58], [0.13, 4.7, 43.5], [7.56, 2.18, 42.67], [4.27, 4.7, 42.48], [0.84, 2.18, 42.73], [6.99, 1.01, 42.26], [6.98, 3.36, 42.26], [3.06, 4.7, 41.8], [4.69, 2.18, 41.73], [2.52, 5.88, 41.39], [2.52, 3.52, 41.39], [9.64, 1.0, 40.6], [9.64, 3.36, 40.6], [7.51, 4.7, 40.22], [9.1, 2.18, 40.16], [5.2, 5.88, 39.74], [5.21, 3.52, 39.74], [1.31, 4.7, 39.43], [7.96, 2.18, 39.41], [4.63, 4.7, 39.35], [1.89, 2.18, 38.75], [3.59, 4.69, 38.46], [0.85, 2.18, 37.86], [7.58, 4.7, 37.8], [4.16, 2.18, 37.78], [0.27, 1.0, 37.47], [0.26, 3.36, 37.47], [6.44, 4.7, 37.05], [8.06, 2.18, 36.97], [5.9, 5.87, 36.61], [5.89, 3.52, 36.62], [2.92, 1.0, 35.81], [2.92, 3.36, 35.81], [0.76, 4.7, 35.45], [2.38, 2.18, 35.37], [8.55, 5.88, 34.95], [8.55, 3.52, 34.95], [4.65, 4.7, 34.64], [1.23, 2.18, 34.62], [7.97, 4.7, 34.56], [5.23, 2.18, 33.96], [6.93, 4.69, 33.67], [4.19, 2.18, 33.07], [0.86, 4.7, 33.01], [7.5, 2.18, 32.99], [3.61, 1.0, 32.68], [3.61, 3.36, 32.68], [9.77, 4.7, 32.28], [1.34, 2.18, 32.2], [9.23, 5.87, 31.86], [9.23, 3.52, 31.83], [6.19, 1.02, 31.08], [6.3, 3.37, 30.96], [4.12, 4.71, 30.6], [5.7, 2.2, 30.56], [1.84, 5.86, 30.15], [1.84, 3.51, 30.18], [8.09, 4.68, 29.85], [4.54, 2.23, 29.83], [1.27, 4.68, 29.75], [8.65, 2.19, 29.27], [0.23, 4.66, 28.86], [7.59, 2.23, 28.37], [4.35, 4.75, 28.03], [0.8, 2.07, 28.34], [6.85, 1.13, 28.16], [7.25, 3.45, 27.81], [3.11, 4.77, 27.44], [4.8, 2.19, 27.31], [2.54, 5.98, 27.13], [2.49, 3.57, 27.15]], "relaxed_positions_A": [[6.63, 5.03, 6.56], [3.43, 5.04, 6.57], [6.82, 9.82, 7.06], [3.25, 0.26, 7.07], [4.97, 6.69, 7.01], [5.09, 3.38, 7.01], [7.86, 7.98, 7.37], [2.21, 2.1, 7.39], [9.87, 3.73, 7.51], [0.2, 6.36, 7.49], [4.95, 1.27, 7.73], [5.12, 8.81, 7.72], [3.08, 7.05, 8.2], [6.98, 3.03, 8.21], [9.78, 8.18, 8.31], [0.28, 1.9, 8.32], [1.93, 5.15, 8.08], [8.12, 4.93, 8.07], [2.47, 9.9, 8.93], [7.6, 0.17, 8.93], [5.77, 6.12, 9.04], [4.3, 3.95, 9.04], [3.26, 8.15, 10.04], [6.81, 1.93, 10.04], [1.31, 2.55, 10.08], [8.75, 7.52, 10.08], [5.03, 5.04, 10.05], [8.76, 2.58, 10.34], [1.31, 7.5, 10.33], [6.82, 8.32, 10.34], [3.25, 1.75, 10.34], [6.08, 4.23, 11.0], [3.99, 5.86, 11.0], [2.44, 0.16, 11.57], [7.63, 9.91, 11.57], [1.83, 4.89, 11.94], [8.24, 5.18, 11.94], [9.92, 1.76, 12.01], [0.15, 8.31, 12.01], [3.05, 3.05, 12.17], [7.02, 7.02, 12.17], [4.9, 8.73, 12.66], [5.17, 1.34, 12.66], [9.94, 6.38, 12.74], [0.13, 3.69, 12.74], [8.08, 1.99, 13.23], [1.99, 8.08, 13.23], [4.89, 3.28, 13.39], [5.18, 6.79, 13.39], [6.86, 0.15, 13.46], [3.21, 9.92, 13.46], [7.51, 4.9, 13.88], [2.56, 5.17, 13.88], [0.95, 0.95, 14.27], [9.12, 9.12, 14.27], [8.31, 3.21, 15.07], [1.76, 6.86, 15.07], [6.38, 7.59, 15.09], [3.69, 2.48, 15.09], [0.0, 0.0, 15.22], [3.69, 7.59, 15.35], [6.38, 2.48, 15.35], [1.76, 3.21, 15.36], [8.31, 6.86, 15.36], [0.95, 9.12, 16.17], [9.12, 0.95, 16.17], [7.51, 5.17, 16.56], [2.56, 4.9, 16.56], [6.86, 9.92, 16.98], [3.21, 0.15, 16.98], [4.89, 6.79, 17.05], [5.18, 3.28, 17.05], [8.08, 8.08, 17.21], [1.99, 1.99, 17.21], [9.94, 3.69, 17.69], [0.13, 6.38, 17.69], [4.9, 1.34, 17.78], [5.17, 8.73, 17.78], [3.05, 7.02, 18.27], [7.02, 3.05, 18.27], [9.92, 8.31, 18.43], [0.15, 1.76, 18.43], [1.83, 5.18, 18.5], [8.24, 4.89, 18.5], [2.48, 9.94, 18.91], [7.59, 0.13, 18.91], [5.99, 5.99, 19.3], [4.08, 4.08, 19.3], [3.28, 8.24, 20.11], [6.79, 1.83, 20.11], [1.34, 2.56, 20.12], [8.73, 7.51, 20.12], [5.04, 5.04, 20.25], [8.73, 2.56, 20.39], [1.34, 7.51, 20.39], [6.79, 8.24, 20.4], [3.28, 1.83, 20.4], [6.02, 4.13, 21.21], [4.04, 5.96, 21.19], [2.48, 0.14, 21.59], [7.57, 9.98, 21.6], [1.86, 4.81, 21.97], [8.18, 5.15, 22.15], [9.81, 1.68, 22.07], [0.14, 8.28, 21.97], [3.07, 3.06, 22.2], [7.11, 7.02, 22.28], [4.93, 8.67, 22.59], [5.18, 1.41, 22.53], [9.94, 6.36, 22.78], [0.32, 3.53, 22.91], [8.08, 2.08, 23.36], [1.98, 8.04, 23.14], [4.94, 3.26, 23.45], [5.13, 6.8, 23.49], [6.78, 0.24, 23.55], [3.24, 9.84, 23.53], [7.6, 5.02, 24.18], [2.5, 4.98, 24.01], [1.08, 0.7, 24.32], [8.84, 9.49, 24.29], [8.12, 3.13, 25.36], [1.76, 6.87, 24.97], [6.29, 7.58, 25.2], [3.64, 2.28, 24.88], [10.01, 0.0, 25.33], [3.69, 7.61, 25.09], [6.22, 2.36, 25.28], [1.7, 2.94, 24.99], [8.32, 7.16, 25.06], [0.34, 8.7, 26.1], [9.55, 1.27, 26.27], [6.24, 6.01, 45.27], [6.24, 8.44, 45.28], [4.12, 9.75, 44.79], [5.74, 7.23, 44.93], [1.98, 0.85, 44.43], [1.98, 8.57, 44.42], [7.88, 9.74, 44.14], [4.56, 7.23, 44.16], [1.33, 9.75, 44.18], [8.57, 7.23, 43.58], [0.13, 9.75, 43.5], [7.56, 7.23, 42.67], [4.27, 9.75, 42.48], [0.84, 7.23, 42.73], [6.99, 6.05, 42.26], [6.98, 8.41, 42.26], [3.06, 9.75, 41.8], [4.69, 7.23, 41.73], [2.52, 0.86, 41.39], [2.51, 8.56, 41.39], [9.64, 6.04, 40.6], [9.63, 8.41, 40.6], [7.51, 9.74, 40.22], [9.1, 7.23, 40.16], [5.2, 0.85, 39.74], [5.2, 8.57, 39.74], [1.3, 9.74, 39.43], [7.95, 7.22, 39.41], [4.62, 9.74, 39.35], [1.88, 7.23, 38.75], [3.58, 9.74, 38.46], [0.84, 7.23, 37.86], [7.58, 9.74, 37.8], [4.16, 7.22, 37.78], [0.26, 6.05, 37.47], [0.26, 8.4, 37.47], [6.44, 9.74, 37.05], [8.05, 7.22, 36.97], [5.89, 0.85, 36.61], [5.89, 8.57, 36.62], [2.92, 6.05, 35.81], [2.91, 8.4, 35.81], [0.75, 9.74, 35.45], [2.37, 7.23, 35.37], [8.54, 0.85, 34.95], [8.55, 8.57, 34.95], [4.65, 9.74, 34.64], [1.23, 7.22, 34.62], [7.96, 9.74, 34.56], [5.23, 7.23, 33.96], [6.92, 9.74, 33.67], [4.18, 7.23, 33.07], [0.85, 9.74, 33.01], [7.5, 7.22, 32.99], [3.61, 6.05, 32.68], [3.6, 8.4, 32.68], [9.75, 9.74, 32.29], [1.32, 7.21, 32.22], [9.22, 0.86, 31.85], [9.2, 8.56, 31.89], [6.27, 6.04, 30.85], [6.22, 8.4, 31.05], [4.1, 9.75, 30.65], [5.71, 7.25, 30.51], [1.83, 0.83, 30.21], [1.76, 8.56, 30.29], [7.9, 9.75, 29.83], [4.54, 7.28, 29.8], [1.21, 9.73, 29.88], [8.63, 7.22, 29.35], [0.14, 9.74, 29.02], [7.95, 7.3, 28.15], [4.46, 9.9, 28.05], [0.81, 7.31, 28.32], [8.47, 6.51, 27.13], [6.91, 8.15, 28.04], [3.14, 9.84, 27.58], [4.74, 7.44, 27.32], [2.54, 0.92, 27.2], [2.63, 8.59, 27.56], [6.24, 0.98, 45.27], [6.24, 3.41, 45.28], [4.12, 4.71, 44.79], [5.74, 2.19, 44.93], [1.98, 5.89, 44.43], [1.98, 3.54, 44.42], [7.88, 4.71, 44.14], [4.56, 2.19, 44.16], [1.33, 4.71, 44.18], [8.57, 2.2, 43.58], [0.13, 4.71, 43.5], [7.56, 2.19, 42.67], [4.27, 4.71, 42.48], [0.84, 2.19, 42.73], [6.99, 1.02, 42.26], [6.98, 3.37, 42.26], [3.06, 4.71, 41.8], [4.69, 2.19, 41.73], [2.52, 5.89, 41.39], [2.51, 3.53, 41.39], [9.64, 1.01, 40.6], [9.63, 3.37, 40.6], [7.51, 4.71, 40.22], [9.1, 2.19, 40.16], [5.2, 5.89, 39.74], [5.2, 3.53, 39.74], [1.3, 4.71, 39.43], [7.95, 2.19, 39.41], [4.62, 4.71, 39.35], [1.88, 2.19, 38.75], [3.58, 4.71, 38.46], [0.84, 2.19, 37.86], [7.58, 4.71, 37.8], [4.16, 2.19, 37.78], [0.26, 1.01, 37.47], [0.26, 3.37, 37.47], [6.44, 4.71, 37.05], [8.05, 2.19, 36.97], [5.89, 5.88, 36.61], [5.89, 3.53, 36.62], [2.92, 1.01, 35.81], [2.91, 3.37, 35.81], [0.75, 4.71, 35.45], [2.37, 2.19, 35.37], [8.54, 5.89, 34.95], [8.55, 3.53, 34.95], [4.65, 4.71, 34.64], [1.23, 2.19, 34.62], [7.96, 4.71, 34.56], [5.23, 2.19, 33.96], [6.92, 4.71, 33.67], [4.18, 2.19, 33.07], [0.85, 4.71, 33.01], [7.5, 2.19, 32.99], [3.61, 1.01, 32.68], [3.6, 3.37, 32.68], [9.77, 4.71, 32.27], [1.34, 2.19, 32.22], [9.22, 5.88, 31.85], [9.24, 3.53, 31.82], [6.19, 1.02, 31.06], [6.3, 3.38, 30.95], [4.12, 4.72, 30.61], [5.7, 2.21, 30.56], [1.84, 5.88, 30.15], [1.85, 3.52, 30.17], [8.09, 4.69, 29.85], [4.55, 2.24, 29.82], [1.28, 4.69, 29.75], [8.64, 2.2, 29.24], [0.24, 4.68, 28.86], [7.59, 2.24, 28.34], [4.35, 4.75, 28.0], [0.8, 2.09, 28.36], [6.85, 1.12, 28.13], [7.24, 3.45, 27.77], [3.11, 4.78, 27.41], [4.8, 2.2, 27.31], [2.54, 5.98, 27.11], [2.49, 3.58, 27.12]], "largest_force_eV_per_A": 0.069}, "notes_on_the_results": {"warnings": ["The joined cell has rearranged, moving an atom of O in LaBO₃ by 1.8 Å, and another search could end elsewhere.", "The comparison with measurements had no search of the whole zone, and took every spin–orbit shift from r²SCAN, so it doesn't test how the edges of Bi₁₂SiO₂₀ are found here."]}, "run_times": ["structure search with the learned potential PET-MAD and D3 (292 atoms): 1,805 s on 16 vCPUs (AMD EPYC).", "r²SCAN+rVV10 potentials and edges of a bulk crystal in our DFT code, 2 runs (20 to 33 atoms): 9 to 11 s each on 16 vCPUs (AMD EPYC).", "HSE06 band edges of a bulk crystal in our DFT code (33 atoms): 18 s on 60 vCPUs (AMD EPYC).", "HSE06 band edges of a bulk crystal in our DFT code (20 atoms): 14 s on 16 vCPUs (AMD EPYC).", "r²SCAN+rVV10 relaxation of a slab in our DFT code, 5 runs (132 to 292 atoms): 113 to 1,413 s each on 16 vCPUs (AMD EPYC).", "r²SCAN+rVV10 single point of a slab in our DFT code, 5 runs (132 to 292 atoms): 56 to 245 s each on 16 vCPUs (AMD EPYC, Intel Xeon).", "HSE06 band edges of Bi₁₂SiO₂₀, at listed points and over the zone, in our DFT code (33 atoms): 38 s on 16 vCPUs (AMD EPYC).", "HSE06 band edges of Bi₁₂SiO₂₀ over the zone, without and with spin–orbit coupling, each started from r²SCAN, in our DFT code (33 atoms): 369 s on 16 vCPUs (Intel Xeon).", "HSE06 band edges of LaBO₃, at listed points and over the zone, in our DFT code (20 atoms): 20 s on 16 vCPUs (AMD EPYC)."]}